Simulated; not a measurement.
{"formula": "Tl2PbGe2S6", "space_group": "C2/c", "property": "orbital make-up of the electronic states", "method": {"name": "r²SCAN+rVV10, with Löwdin's projections of the states", "program": "our DFT code", "known_error": "In our tests on 61 crystals, our DFT code and VASP agreed within 0.05 eV on a centre and 1 point on a share nine times in ten, but another choice of orbitals often changes a share by 10 to 60% of itself, and typically moves a centre by 0.1 eV, or by 0.3 for an early metal's d and 0.7 for a metal's p."}, "notes": ["Our DFT code projects the states on free atoms' orbitals, made orthogonal by Löwdin's method, and our own script averages over energy, so counts and shares are approximate.", "A shell's centre is the mean energy of the middle 80% of its filled states, over all its element's atoms, and its marks are the means around their 10% and 90% points. Its count includes its share of the bonds, so a formally empty shell has one too.", "Energies are from the valence-band top, and states are counted down to −17 eV. A shell may have gaps between its marks, so its centre is a mean and needn't be a level. Weight in a distant band can pull a mark far out, and the centre too.", "The shares of the highest filled and the lowest empty state are means over any states that are degenerate with them. Those within 0.3 eV can differ, since a flatter band nearby can outweigh that state.", "The rest of the states lies in shells that aren't named, such as most elements' outer s, or in no orbital, as between the atoms.", "These states are calculated without spin–orbit coupling, which would split Pb 6p and Tl 6p.", "The remaining notes are on the crystal's structure and ground state.", "The gap in r²SCAN+rVV10 is typically 20 to 30% too narrow, by our tests.", "With spin–orbit coupling a gap in r²SCAN+rVV10 is usually too narrow, so it needn't be nearer the real one than the gap without."], "structure": {"cell": {"a": 9.118, "b": 14.075, "c": 8.931, "beta": 90.67}, "sites": [["Tl", "8f", 0.0996, 0.1379, 0.4632], ["Pb", "4e", 0, 0.4741, 0.25], ["Ge", "8f", 0.1841, 0.3416, 0.9379], ["S", "8f", 0.0503, 0.3701, 0.5501], ["S", "8f", 0.1946, 0.0402, 0.1598], ["S", "8f", 0.2271, 0.1984, 0.8313]], "relaxed_in": "r²SCAN+rVV10", "starting_structure": "a guess, made by putting other elements into another crystal's structure, and relaxing or resizing it with learned potentials"}, "values": {"filled_shells": {"Tl 6s": {"electrons_per_atom": 1.9, "centre_eV": -4.0, "lower_mark_eV": -5.6, "upper_mark_eV": -0.7}, "Tl 6p": {"electrons_per_atom": 0.9, "centre_eV": null, "lower_mark_eV": null, "upper_mark_eV": -1.0}, "Pb 6s": {"electrons_per_atom": 2.0, "centre_eV": -6.59, "lower_mark_eV": -8.6, "upper_mark_eV": -1.0}, "Pb 6p": {"electrons_per_atom": 1.5, "centre_eV": null, "lower_mark_eV": null, "upper_mark_eV": -1.2}, "Ge 4s": {"electrons_per_atom": 1.2, "centre_eV": -10.02, "lower_mark_eV": -14.8, "upper_mark_eV": -6.3}, "Ge 4p": {"electrons_per_atom": 2.2, "centre_eV": null, "lower_mark_eV": null, "upper_mark_eV": -2.7}, "S 3p": {"electrons_per_atom": 4.6, "centre_eV": -2.31, "lower_mark_eV": -5.8, "upper_mark_eV": -0.6}}, "shares_within_0.3_eV_of_the_valence_band_top_percent": {"S 3p": 76, "Tl 6s": 10, "Pb 6s": 7, "Pb 6p": 2, "Tl 6p": 2, "Ge 4p": 1, "the rest": 2}, "shares_within_0.3_eV_of_the_conduction_band_bottom_percent": {"S 3p": 35, "Ge 4s": 23, "Pb 6p": 14, "Tl 6p": 13, "Ge 4p": 6, "the rest": 9}, "shares_of_the_highest_filled_state_percent": {"S 3p": 74, "Tl 6s": 13, "Pb 6s": 8, "Pb 6p": 2, "Tl 6p": 1, "the rest": 2}, "shares_of_the_lowest_empty_state_percent": {"S 3p": 33, "Ge 4s": 24, "Tl 6p": 15, "Pb 6p": 14, "Ge 4p": 5, "the rest": 9}}, "ground_state": {"method": "r²SCAN+rVV10", "program": "our DFT code", "energy_above_hull_meV_per_atom": 5, "magnetic_order": "none"}, "notes_on_the_results": {"notes": ["Part of Tl 6p lies far down, among the s bands, which pull its lower mark down to −13.0 eV, and can pull its centre too, which comes out at −4.17 eV, so neither is given as a value.", "Part of Pb 6p lies far down, among the s bands, which pull its lower mark down to −12.4 eV, and can pull its centre too, which comes out at −3.57 eV, so neither is given as a value.", "Part of Ge 4p lies far down, among the s bands, which pull its lower mark down to −12.9 eV, and can pull its centre too, which comes out at −6.50 eV, so neither is given as a value."]}, "run_times": {"this_property": ["Our DFT code, r²SCAN+rVV10 single point with density of states (22 atoms, 48 k-points, 448-point k-mesh for the density of states): 2.0 min on 16 vCPUs (Intel Xeon)."]}}